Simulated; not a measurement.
{"film": "amorphous InGaZnO₄ of low density (5.24 g/cm³)", "defect": "an added N₂ molecule", "series": "N₂ molecules in amorphous InGaZnO₄ of low density (5.24 g/cm³), from site to site", "method": "Plane-wave PAW DFT in our DFT code, at the one k-point (¼, ¼, ¼) and at the film's own fixed lattice. r²SCAN found the structures, with the middle of a smooth cutoff at 330 eV in the searches and then at 540 eV. HSE06, DD-PBE0 and HISS are single points at those structures, at 510 eV. DD-PBE0 has 1/ε∞ = 0.307 of exact exchange, by the film's calculated ε∞, and HISS is a double range-separated hybrid. An even number of electrons was relaxed without spin, and then tested for a lower magnetic state in r²SCAN, but not in the hybrids. \"HSE06, relaxed\" is no single point, but has each structure converged again in HSE06. At each charge DFT relaxed starting structures about the site. Where a first round of those gave a form of the wanted sort, with an even number of electrons, a learned potential proposed more. The lowest form of that sort was taken, which needn't be the lowest in the cell. Where hops were searched, it then settled, step by step, into any lower minimum that it reaches with its charge kept, either over less than 0.2 eV or, if that minimum is no hop away, by a way no higher than its lowest hop. The film wasn't annealed about it. Only whole, neutral N₂ was searched. The first starts lay within about 3.5 Å of the chosen O, and were followed wherever they relaxed to. No dispersion correction was added, which would lower a molecule's energy in the film. Its turning and rattling are treated as harmonic vibrations, which is crude in a wide void. A formation energy counts from the free molecule at rest. The edges are from a 2×2×2 mesh through Γ. Electrons that spread over more than a quarter of the atoms are the band's, and give no value. Atoms' charges and spins, lengths and harmonic wavenumbers are r²SCAN's, the last with all but the defect's own atoms held. A free energy adds the ideal gases, those atoms' modes and an O₂'s spin states, less the chosen O's three modes for each O of the film that those atoms include or replace, and no other change in the film's vibrations or edges. To see whether the glass itself had relaxed, each of r²SCAN's forms was undone and relaxed, which can miss a gain. A form one hop away wasn't, and may include one. It's the end of a hop that was recorded, and others may end lower. In, Ga and Zn count as bonded to O, F or N within 2.65, 2.35 and 2.5 Å, and to Cl within 0.35 more. Two anions are bonded within 2.1 Å, or 2.3 with Cl. A metal's count of O leaves out an added O₂. Its bond to O is broken or made if it passes that length by 0.15 Å on both sides. Coordinates are in Å from the middle of the defect's anions, or from the O that has most of a lone hole, as are a form's distances to the chosen site and to other forms. The film's change leaves out any atom that is added or taken out, with its bonds.", "film's_making": "The film is modelled by 8 cubic, periodic and stoichiometric cells of 168 atoms, with no surface and no hydrogen of their own. A learned potential cooled each from a melt, at 10 K/ps from 1,900 to 700 K, in a swollen box that it then released, which left it less dense, with wider voids. r²SCAN relaxed the cells to zero pressure, though a cube keeps a shear stress of about 1 GPa, and aged them: it put a vacancy (neutral, and +2) or a proton at each O, or a hydride beside each metal atom, relaxed, undid that and relaxed again, and kept any form that was over 0.04 eV lower with no O–O or metal–metal bond. A wider search can still find lower ones. A sputtered or ALD film isn't made so, and its structure may differ.", "known_errors": "At 30 sites of ten such defects in three compositions, r²SCAN's search was repeated with up to twice the starts and other random shakes. Of their 55 forms, 51 kept their energy within 0.05 eV. The other four differed by 0.3 to 0.5 eV (20 to 35% of r²SCAN's mean gap), two each way, so a search can miss a lower form. In cells four times as large, relaxed again in r²SCAN at the lower cutoff and with no new search, 55 formation energies moved by 0.13 eV, and 39 levels by 0.12 (root mean squares; both about 9% of that gap). Those of charged added O, of two holes and of two trapped electrons moved by up to 0.5. At the same structures, 16 r²SCAN levels differed in VASP by 0.04 eV, and 47 formation energies by 0.08 (root mean squares; 3 and 6% of that gap).", "lab_check": "No energy or level of this defect in an amorphous film was compared with a measurement, so those and their trends with composition are unchecked.", "cell": {"atoms": "In24 Ga24 Zn24 O96", "side_Å": 13.34, "film's_density_g/cm³": 5.24}, "site": "cell 8, site 122, an O that was chosen beside its cell's widest void", "cell's_gap_eV": {"r²SCAN": 1.46, "HSE06": 2.59, "DD-PBE0": 3.84, "HISS": 3.47, "HSE06, relaxed": 2.65}, "charges": [{"charge": "0", "starting_structures": "27", "it_is": "an N₂ molecule", "bonds": ["N–N at 1.094 Å"], "its_anions": [{"atom": "N", "its_metals_(and_how_many_O_each_has)": "none", "Bader_charge_e": -0.01}, {"atom": "N", "its_metals_(and_how_many_O_each_has)": "none", "Bader_charge_e": -0.04}], "from_the_chosen_site_Å": 2.86, "film's_change": {"furthest_move": "O by 0.11 Å"}, "atoms_within_3.5_Å_xyz": "N 0.23 -0.39 -0.30; N -0.23 0.39 0.30; O 0.45 2.79 -0.96; O -2.88 -0.49 0.62; O 1.83 -1.70 1.65; O 2.96 0.99 -0.13; O -0.98 -2.93 0.52; Zn -0.49 2.12 -2.47; O 0.57 -0.49 -3.25; Zn -3.14 0.17 -1.18; O 1.52 1.34 2.72; O -1.95 0.80 -2.70; Ga 0.58 -3.09 1.44", "its_own_atoms'_wavenumbers_cm⁻¹": [2401, 196, 169, 140, 125, 81], "formation_energy_eV": {"r²SCAN": 0.15, "HSE06": 0.43, "DD-PBE0": 0.4, "HISS": 0.34, "HSE06, relaxed": 0.43}, "to_add_for_a_free_energy_eV": {"against": "1 bar of N₂", "100 °C": 0.55}}], "note_on_the_runs": "A run of rough relaxations has up to four, with the time of all and the steps of the longest.", "run_times": ["rough r²SCAN relaxations of a search, in our DFT code, 8 runs (168 to 170 atoms): 63 to 1,244 s each on 4 vCPUs (AMD EPYC, Intel Xeon).", "relaxations with a learned potential, and not DFT (170 atoms): 9 s on one shared H100.", "r²SCAN relaxation and single point, in our DFT code, 2 runs (168 to 170 atoms): 256 to 272 s each on 8 vCPUs (AMD EPYC).", "single points in HSE06, DD-PBE0, HISS, with the search for lower states, in our DFT code (170 atoms): 73 s on one H100.", "HSE06 relaxation and single point, in our DFT code (170 atoms): 32 s on one H100.", "r²SCAN force constants by finite differences, in our DFT code, 2 runs (168 to 170 atoms): 271 to 512 s each on 8 vCPUs (Intel Xeon).", "the molecule N₂ in each method, with its modes, in our DFT code (2 atoms): 323 s on 8 vCPUs (Intel Xeon).", "rough r²SCAN relaxations of a search, in our DFT code (168 atoms): 48 s on 8 vCPUs (AMD EPYC).", "single points in HSE06, DD-PBE0, HISS, with the search for lower states, in our DFT code (168 atoms): 45 s on one H200.", "HSE06 relaxation and single point, in our DFT code (168 atoms): 22 s on one H200.", "single points in r²SCAN, HSE06, DD-PBE0, HISS, with the search for lower states, in our DFT code (168 atoms): 135 s on one H200.", "single points in HSE06, with the search for lower states, in our DFT code (168 atoms): 37 s on one H200."]}